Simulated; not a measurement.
{"series": "Ordered monolayers: R–OH → RO* + H*; bare wurtzite ZnO(10-10); 4.47 molecules per nm²", "what_changes": "the tail", "about": "These values are gathered from the members' own records, and the series may have further members that aren't given here. A pair of members is compared in the methods that have both. The methods disagree on it if two put it in opposite orders, each by more than any stated margin, and it's otherwise too close to tell if one is within that margin. Signs are counted likewise. A percentage is null where the mean size is within the margin. Agreement between methods doesn't show that they're right.", "quantities": [{"quantity": "the energy of the equation, per molecule, in eV", "methods_and_checks": ["Plane-wave PAW DFT in VASP 6.6.1, at 0 K with no vibrations. rev-vdW-DF2 relaxed the structures, and r²SCAN+rVV10, optB88-vdW and BEEF-vdW are single points on those. These calculations missed our marks against measured monolayers, as their changes of work function are off by 69 to 87%, mostly too negative, and their energies are unchecked. A second, harder search of 55 random layers found a packing over 0.1 eV lower for 3 of them, by up to 0.3 eV (16%). It moved their changes of work function, which depend strongly on the packing, by about 0.14 eV (12%) on average, and by up to 1.6 eV."], "members": [{"member": "R = butyl", "note": "Protons moved as it relaxed. In each cell the molecules have given 1 to the face, where by the equation they give 3. The values are of the relaxed structure.", "rev-vdW-DF2": -1.6, "r²SCAN+rVV10": -1.73, "optB88-vdW": -1.81, "BEEF-vdW": -1.29}, {"member": "R = octyl", "note": "Protons moved as it relaxed. In each cell the molecules have given 2 to the face, where by the equation they give 3. The values are of the relaxed structure.", "rev-vdW-DF2": -1.94, "r²SCAN+rVV10": -2.07, "optB88-vdW": -2.29, "BEEF-vdW": -1.55}, {"member": "R = dodecyl", "note": "Protons moved as it relaxed. In each cell the molecules have given 2 to the face, where by the equation they give 3. The values are of the relaxed structure.", "rev-vdW-DF2": -2.27, "r²SCAN+rVV10": -2.4, "optB88-vdW": -2.75, "BEEF-vdW": -1.83}, {"member": "R = octadecyl", "note": "Protons moved as it relaxed. In each cell the molecules have given 2 to the face, where by the equation they give 3. The values are of the relaxed structure.", "rev-vdW-DF2": -2.84, "r²SCAN+rVV10": -3.0, "optB88-vdW": -3.54, "BEEF-vdW": -2.2}], "agreement": {"margin": 0.1, "all methods": {"on_each_member's_sign": {"agree": 4, "disagree": 0}, "on_each_pair's_order": {"agree": 6, "disagree": 0}}, "r²SCAN+rVV10 against rev-vdW-DF2": {"on_each_member's_sign": {"agree": 4, "disagree": 0}, "on_each_pair's_order": {"agree": 6, "disagree": 0}, "mean_difference": -0.137, "mean_absolute_difference_as_percent_of_the_mean_size": 6.4, "mean_absolute_difference_in_changes_between_members_as_percent_of_their_mean_size": 2.2}, "optB88-vdW against rev-vdW-DF2": {"on_each_member's_sign": {"agree": 4, "disagree": 0}, "on_each_pair's_order": {"agree": 6, "disagree": 0}, "mean_difference": -0.435, "mean_absolute_difference_as_percent_of_the_mean_size": 20.1, "mean_absolute_difference_in_changes_between_members_as_percent_of_their_mean_size": 39.5}, "BEEF-vdW against rev-vdW-DF2": {"on_each_member's_sign": {"agree": 4, "disagree": 0}, "on_each_pair's_order": {"agree": 6, "disagree": 0}, "mean_difference": 0.445, "mean_absolute_difference_as_percent_of_the_mean_size": 20.6, "mean_absolute_difference_in_changes_between_members_as_percent_of_their_mean_size": 25.7}}}, {"quantity": "the change of work function, in eV", "methods_and_checks": ["Plane-wave PAW DFT in VASP 6.6.1, at 0 K with no vibrations. rev-vdW-DF2 relaxed the structures, and r²SCAN+rVV10, optB88-vdW and BEEF-vdW are single points on those. These calculations missed our marks against measured monolayers, as their changes of work function are off by 69 to 87%, mostly too negative, and their energies are unchecked. A second, harder search of 55 random layers found a packing over 0.1 eV lower for 3 of them, by up to 0.3 eV (16%). It moved their changes of work function, which depend strongly on the packing, by about 0.14 eV (12%) on average, and by up to 1.6 eV."], "members": [{"member": "R = butyl", "note": "Protons moved as it relaxed. In each cell the molecules have given 1 to the face, where by the equation they give 3. The values are of the relaxed structure.", "rev-vdW-DF2": -1.22, "r²SCAN+rVV10": -1.18, "optB88-vdW": -1.23, "BEEF-vdW": -1.16}, {"member": "R = octyl", "note": "Protons moved as it relaxed. In each cell the molecules have given 2 to the face, where by the equation they give 3. The values are of the relaxed structure.", "rev-vdW-DF2": -1.0, "r²SCAN+rVV10": -0.95, "optB88-vdW": -1.0, "BEEF-vdW": -0.91}, {"member": "R = dodecyl", "note": "Protons moved as it relaxed. In each cell the molecules have given 2 to the face, where by the equation they give 3. The values are of the relaxed structure.", "rev-vdW-DF2": -0.95, "r²SCAN+rVV10": -0.9, "optB88-vdW": -0.95, "BEEF-vdW": -0.87}, {"member": "R = octadecyl", "note": "Protons moved as it relaxed. In each cell the molecules have given 2 to the face, where by the equation they give 3. The values are of the relaxed structure.", "rev-vdW-DF2": -0.98, "r²SCAN+rVV10": -0.93, "optB88-vdW": -0.98, "BEEF-vdW": -0.89}], "agreement": {"margin": 0.3, "all methods": {"on_each_member's_sign": {"agree": 4, "disagree": 0}, "on_each_pair's_order": {"agree": 0, "disagree": 0, "too_close_to_tell": 6}}, "r²SCAN+rVV10 against rev-vdW-DF2": {"on_each_member's_sign": {"agree": 4, "disagree": 0}, "on_each_pair's_order": {"agree": 0, "disagree": 0, "too_close_to_tell": 6}, "mean_difference": 0.0475, "mean_absolute_difference_as_percent_of_the_mean_size": 4.6, "mean_absolute_difference_in_changes_between_members_as_percent_of_their_mean_size": null}, "optB88-vdW against rev-vdW-DF2": {"on_each_member's_sign": {"agree": 4, "disagree": 0}, "on_each_pair's_order": {"agree": 0, "disagree": 0, "too_close_to_tell": 6}, "mean_difference": -0.0025, "mean_absolute_difference_as_percent_of_the_mean_size": 0.2, "mean_absolute_difference_in_changes_between_members_as_percent_of_their_mean_size": null}, "BEEF-vdW against rev-vdW-DF2": {"on_each_member's_sign": {"agree": 4, "disagree": 0}, "on_each_pair's_order": {"agree": 0, "disagree": 0, "too_close_to_tell": 6}, "mean_difference": 0.08, "mean_absolute_difference_as_percent_of_the_mean_size": 7.7, "mean_absolute_difference_in_changes_between_members_as_percent_of_their_mean_size": null}}}]}